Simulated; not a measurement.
{"series": "Pd clusters on bare RuO₂(110)", "what_changes": "the number of atoms", "about": "These values are gathered from the members' own records, and the series may have further members that aren't given here. A pair of members is compared in the methods that have both. The methods disagree on it if two put it in opposite orders, each by more than any stated margin, and it's otherwise too close to tell if one is within that margin. Signs are counted likewise. A percentage is null where the mean size is within the margin. Agreement between methods doesn't show that they're right.", "quantities": [{"quantity": "binding of the last atom, against a lone adatom, in eV", "methods_and_checks": ["Slab DFT in our DFT code, on the lowest flat and heaped clusters that a search with learned potentials and DFT found. Each semilocal method relaxed those, and any hybrid's or VASP's values are single points. A positive binding is a gain. One that breaks or much stretches a bond of the slab counts as reacted, and is used only where no other was found, or where most clusters react. A cluster is heaped if an atom sits on top of others, or stands over 1.2 Å above one and clearly further from the slab, so an upright one counts. Any other is called flat, and can be tilted, puckered or even three-dimensional. Either may be a saddle. This method missed our own marks against measurements. In r²SCAN+rVV10, dimers' binding on metals had a median error of 47% (0.09 eV; always guessing the measured median gives 34%), too strong in 6 of 14, with the right sign in 10 of 11 changes over 0.1 eV. Lone atoms' binding, nearly all on metals, had a median error of 26% (0.53 eV; always guessing the measured median gives 15%), too strong in 21 of 26, with the right sign in 48 of 62 changes over 0.1 eV. Whether the flat cluster of six is the lower gave the observed wetting in 50 of 59 pairs, and wrongly said 'wets' in 9 and 'does not wet' in 0, while guessing that metals alone are wetted gets 50. No nitride, silica or passivated face was among these. The search can miss a form's lowest cluster, and the slab, its mesh or a sheet's cell can be too small. A search of twice the effort from another seed, on 25 random pairs whose surface mostly stays intact, ended over 0.1 eV lower for 8 of 129 structures and as much higher for 1 (by at most 1.2 eV, or 11% of that one's binding against free atoms). It found 6 forms that the first hadn't, and missed 3. With a denser mesh (and a metal one layer thicker) or a wider sheet, the binding per atom of 12 clusters of four against free atoms moved by at most 0.09 eV (2%). Heaped less flat moved by at most 0.11 eV (10% of its mean size), but for one case whose new search missed the lowest heap, by 2.0 eV."], "members": [{"member": "2 atoms", "note": "Its own record lists doubts.", "PBEsol": 0.71, "r²SCAN+rVV10": 0.6, "RPBE": 0.44}, {"member": "3 atoms", "note": "Its own record lists doubts.", "PBEsol": 1.05, "r²SCAN+rVV10": 1.04, "RPBE": 0.59}, {"member": "4 atoms", "note": "Its own record lists doubts.", "PBEsol": 1.54, "r²SCAN+rVV10": 1.16, "RPBE": 1.03}, {"member": "5 atoms", "note": "Its own record lists doubts.", "PBEsol": 1.45, "r²SCAN+rVV10": 1.45, "RPBE": 1.29}, {"member": "6 atoms", "note": "Its own record lists doubts.", "PBEsol": 0.67, "r²SCAN+rVV10": 0.55, "RPBE": 0.45}], "agreement": {"margin": 0.05, "all methods": {"on_each_member's_sign": {"agree": 5, "disagree": 0}, "on_each_pair's_order": {"agree": 8, "disagree": 1, "too_close_to_tell": 1}}, "r²SCAN+rVV10 against PBEsol": {"on_each_member's_sign": {"agree": 5, "disagree": 0}, "on_each_pair's_order": {"agree": 8, "disagree": 1, "too_close_to_tell": 1}, "mean_difference": -0.124, "mean_absolute_difference_as_percent_of_the_mean_size": 11.4, "mean_absolute_difference_in_changes_between_members_as_percent_of_their_mean_size": 35.1}, "RPBE against PBEsol": {"on_each_member's_sign": {"agree": 5, "disagree": 0}, "on_each_pair's_order": {"agree": 8, "disagree": 1, "too_close_to_tell": 1}, "mean_difference": -0.324, "mean_absolute_difference_as_percent_of_the_mean_size": 29.9, "mean_absolute_difference_in_changes_between_members_as_percent_of_their_mean_size": 37.9}}}, {"quantity": "energy per atom over the bulk metal, in eV", "methods_and_checks": ["Slab DFT in our DFT code, on the lowest flat and heaped clusters that a search with learned potentials and DFT found. Each semilocal method relaxed those, and any hybrid's or VASP's values are single points. A positive binding is a gain. One that breaks or much stretches a bond of the slab counts as reacted, and is used only where no other was found, or where most clusters react. A cluster is heaped if an atom sits on top of others, or stands over 1.2 Å above one and clearly further from the slab, so an upright one counts. Any other is called flat, and can be tilted, puckered or even three-dimensional. Either may be a saddle. This method missed our own marks against measurements. In r²SCAN+rVV10, dimers' binding on metals had a median error of 47% (0.09 eV; always guessing the measured median gives 34%), too strong in 6 of 14, with the right sign in 10 of 11 changes over 0.1 eV. Lone atoms' binding, nearly all on metals, had a median error of 26% (0.53 eV; always guessing the measured median gives 15%), too strong in 21 of 26, with the right sign in 48 of 62 changes over 0.1 eV. Whether the flat cluster of six is the lower gave the observed wetting in 50 of 59 pairs, and wrongly said 'wets' in 9 and 'does not wet' in 0, while guessing that metals alone are wetted gets 50. No nitride, silica or passivated face was among these. The search can miss a form's lowest cluster, and the slab, its mesh or a sheet's cell can be too small. A search of twice the effort from another seed, on 25 random pairs whose surface mostly stays intact, ended over 0.1 eV lower for 8 of 129 structures and as much higher for 1 (by at most 1.2 eV, or 11% of that one's binding against free atoms). It found 6 forms that the first hadn't, and missed 3. With a denser mesh (and a metal one layer thicker) or a wider sheet, the binding per atom of 12 clusters of four against free atoms moved by at most 0.09 eV (2%). Heaped less flat moved by at most 0.11 eV (10% of its mean size), but for one case whose new search missed the lowest heap, by 2.0 eV."], "members": [{"member": "2 atoms", "note": "Its own record lists doubts.", "PBEsol": 1.59, "r²SCAN+rVV10": 1.53, "RPBE": 1.25}, {"member": "3 atoms", "note": "Its own record lists doubts.", "PBEsol": 1.36, "r²SCAN+rVV10": 1.28, "RPBE": 1.13}, {"member": "4 atoms", "note": "Its own record lists doubts.", "PBEsol": 1.12, "r²SCAN+rVV10": 1.13, "RPBE": 0.96}, {"member": "5 atoms", "note": "Its own record lists doubts.", "PBEsol": 0.99, "r²SCAN+rVV10": 0.98, "RPBE": 0.8}, {"member": "6 atoms", "note": "Its own record lists doubts.", "PBEsol": 1.04, "r²SCAN+rVV10": 1.03, "RPBE": 0.84}], "agreement": {"margin": 0.04, "all methods": {"on_each_member's_sign": {"agree": 5, "disagree": 0}, "on_each_pair's_order": {"agree": 9, "disagree": 0, "too_close_to_tell": 1}}, "r²SCAN+rVV10 against PBEsol": {"on_each_member's_sign": {"agree": 5, "disagree": 0}, "on_each_pair's_order": {"agree": 10, "disagree": 0}, "mean_difference": -0.03, "mean_absolute_difference_as_percent_of_the_mean_size": 2.8, "mean_absolute_difference_in_changes_between_members_as_percent_of_their_mean_size": 15.1}, "RPBE against PBEsol": {"on_each_member's_sign": {"agree": 5, "disagree": 0}, "on_each_pair's_order": {"agree": 9, "disagree": 0, "too_close_to_tell": 1}, "mean_difference": -0.224, "mean_absolute_difference_as_percent_of_the_mean_size": 18.4, "mean_absolute_difference_in_changes_between_members_as_percent_of_their_mean_size": 26.3}}}, {"quantity": "heaped less flat, for the whole cluster (positive if flat is lower), in eV", "methods_and_checks": ["Slab DFT in our DFT code, on the lowest flat and heaped clusters that a search with learned potentials and DFT found. Each semilocal method relaxed those, and any hybrid's or VASP's values are single points. A positive binding is a gain. One that breaks or much stretches a bond of the slab counts as reacted, and is used only where no other was found, or where most clusters react. A cluster is heaped if an atom sits on top of others, or stands over 1.2 Å above one and clearly further from the slab, so an upright one counts. Any other is called flat, and can be tilted, puckered or even three-dimensional. Either may be a saddle. This method missed our own marks against measurements. In r²SCAN+rVV10, dimers' binding on metals had a median error of 47% (0.09 eV; always guessing the measured median gives 34%), too strong in 6 of 14, with the right sign in 10 of 11 changes over 0.1 eV. Lone atoms' binding, nearly all on metals, had a median error of 26% (0.53 eV; always guessing the measured median gives 15%), too strong in 21 of 26, with the right sign in 48 of 62 changes over 0.1 eV. Whether the flat cluster of six is the lower gave the observed wetting in 50 of 59 pairs, and wrongly said 'wets' in 9 and 'does not wet' in 0, while guessing that metals alone are wetted gets 50. No nitride, silica or passivated face was among these. The search can miss a form's lowest cluster, and the slab, its mesh or a sheet's cell can be too small. A search of twice the effort from another seed, on 25 random pairs whose surface mostly stays intact, ended over 0.1 eV lower for 8 of 129 structures and as much higher for 1 (by at most 1.2 eV, or 11% of that one's binding against free atoms). It found 6 forms that the first hadn't, and missed 3. With a denser mesh (and a metal one layer thicker) or a wider sheet, the binding per atom of 12 clusters of four against free atoms moved by at most 0.09 eV (2%). Heaped less flat moved by at most 0.11 eV (10% of its mean size), but for one case whose new search missed the lowest heap, by 2.0 eV."], "members": [{"member": "3 atoms", "note": "Its own record lists doubts.", "PBEsol": 1.1, "RPBE": 0.71}, {"member": "4 atoms", "note": "Its own record lists doubts.", "PBEsol": 0.55, "r²SCAN+rVV10": 0.37, "RPBE": 0.11}, {"member": "5 atoms", "note": "Its own record lists doubts.", "PBEsol": -0.82, "r²SCAN+rVV10": -0.91, "RPBE": -0.84}, {"member": "6 atoms", "note": "Its own record lists doubts.", "PBEsol": -0.01, "r²SCAN+rVV10": -0.31, "RPBE": -0.29}], "agreement": {"margin": 0.05, "all methods": {"on_each_member's_sign": {"agree": 3, "disagree": 0, "too_close_to_tell": 1}, "on_each_pair's_order": {"agree": 6, "disagree": 0}}, "RPBE against PBEsol": {"on_each_member's_sign": {"agree": 3, "disagree": 0, "too_close_to_tell": 1}, "on_each_pair's_order": {"agree": 6, "disagree": 0}, "mean_difference": -0.283, "mean_absolute_difference_as_percent_of_the_mean_size": 45.6, "mean_absolute_difference_in_changes_between_members_as_percent_of_their_mean_size": 21.7}, "r²SCAN+rVV10 against PBEsol": {"on_each_member's_sign": {"agree": 2, "disagree": 0, "too_close_to_tell": 1}, "on_each_pair's_order": {"agree": 3, "disagree": 0}, "mean_difference": -0.19, "mean_absolute_difference_as_percent_of_the_mean_size": 41.3, "mean_absolute_difference_in_changes_between_members_as_percent_of_their_mean_size": 15.3}}}]}